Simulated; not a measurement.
{"formula": "CmIrH6", "space_group": "R-3m", "property": "Bader charges", "method": {"name": "r²SCAN, with Bader's analysis of the density", "program": "our DFT code", "known_error": "In our tests on over 100 crystals, our DFT code's and VASP's mean charges of an element differed by 0.01 e in the median, and by about 0.3 e at most, in perchlorates, where our DFT code's match a calculation with all the electrons."}, "notes": ["A Bader charge is not an oxidation state: in a salt it's usually smaller, and in an alloy it also counts how the atoms share the space.", "Our own script averages the atoms' charges, and gives any maximum of the density on a bond between two like atoms of a non-metal or metalloid to those atoms.", "The values leave out spin–orbit coupling.", "The remaining notes are on the crystal's structure and ground state.", "Nearly all the compounds of Cm from which the hull is built are copies of like elements' compounds, so a missing competing phase is likelier than usual.", "The gap in r²SCAN is typically 20 to 30% too narrow, by our tests.", "With spin–orbit coupling a gap in r²SCAN is usually too narrow, so it needn't be nearer the real one than the gap without.", "r²SCAN can choose the wrong magnetic order, or give one to a crystal that really has none."], "values": {"mean_charges_e": {"Cm": 1.98, "Ir": 0.0, "H": -0.33}, "mean_basin_volumes_Å3": {"Cm": 18.5, "Ir": 18.3, "H": 5.5}}, "structure": {"cell": {"a": 4.536, "c": 11.808}, "sites": [["Cm", "3a", 0, 0, 0], ["Ir", "3b", 0, 0, 0.5], ["H", "18h", 0.1585, 0.8415, 0.244]], "relaxed_in": "r²SCAN", "starting_structure": "a guess, made by putting other elements into another crystal's structure, with its cell estimated from like compounds, by learned potentials and a fit to DFT's volumes"}, "ground_state": {"method": "r²SCAN", "program": "our DFT code", "energy_above_hull_meV_per_atom": 0, "magnetic_order": "antiferromagnetic"}, "run_times": {"this_property": ["Our DFT code, r²SCAN single point with Bader charges (16 atoms, 256 k-points, spin-polarised): 15 s on 16 vCPUs (Intel Xeon)."]}}